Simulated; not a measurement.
{"material": "amorphous Ge₁₉As₁₁Se₇₀", "family": "chalcogenide glasses", "design": {"Ge": 19, "As": 11, "Sb": 0, "Si": 0, "Ga": 0, "chalcogens": {"Se": 100}}, "nominal_atomic_percent": {"Ge": 19, "As": 11, "Se": 70.0}, "method": "One small cell of this glass, which a learned potential quenched from the melt. r²SCAN-D3 in the DFT code relaxed the atoms without spin, in a cell whose volume the potential had set, and HSE06 was run on the result. A gap lies between a cell's highest filled and lowest empty levels at Γ. The gap without tail states leaves about four orbitals per hundred atoms out of each band. The formation energy is from the elements' crystals, with no correction. The quench is many orders of magnitude faster than any real melt's, and the glass has no hydrogen or pores, so a deposited film may be denser or lighter. This composition may crystallise or unmix when it is really melted. In tests r²SCAN-D3 lowered the potential's resting cells by 20 to 75 meV/atom, so the potential's structures are approximate.", "check_against_measurements": "None of these values has been checked against measurements.", "atoms_in_the_cell": {"As": 8, "Ge": 15, "Se": 54}, "shows_crystalline_order": false, "formation_energy_ev_per_atom": -0.13, "r2scan_gap_ev": 1.48, "r2scan_gap_without_tail_states_ev": 1.896, "hse06_gap_ev": 2.085, "hse06_gap_without_tail_states_ev": 2.492, "relaxation": {"converged": true, "steps": 22, "energy_change_ev": -1.415, "largest_force_left_ev_per_angstrom": 0.054}, "structure_from_the_learned_potential": {"cubic_cell_side_angstrom": 13.544, "positions_angstrom": {"As": [[4.238, 5.505, 10.433], [8.529, 4.448, 1.475], [0.564, 12.523, 9.66], [3.121, 9.814, 9.189], [7.435, 11.675, 11.659], [6.568, 6.807, 4.377], [0.359, 8.543, 7.218], [11.086, 4.61, 9.192]], "Ge": [[11.997, 10.473, 0.258], [1.63, 8.657, 3.515], [3.519, 9.718, 5.645], [13.275, 12.564, 2.092], [6.667, 9.963, 1.234], [9.132, 1.85, 8.145], [0.477, 2.43, 8.967], [5.962, 6.664, 13.396], [1.606, 0.897, 4.259], [8.101, 11.912, 8.066], [6.265, 3.189, 5.099], [2.562, 3.156, 6.053], [10.319, 8.768, 7.797], [6.886, 1.795, 7.083], [12.636, 7.504, 2.215]], "Se": [[0.04, 12.675, 4.442], [0.499, 1.054, 1.117], [4.268, 4.522, 5.137], [10.99, 2.473, 6.714], [9.624, 13.311, 9.216], [5.374, 2.52, 8.809], [3.092, 10.529, 3.46], [5.613, 7.348, 11.143], [9.111, 3.435, 9.928], [8.114, 2.846, 13.266], [10.961, 4.401, 1.257], [1.889, 10.945, 10.933], [6.306, 7.511, 6.693], [11.55, 5.584, 3.187], [8.401, 1.255, 3.089], [10.762, 7.052, 6.174], [12.857, 6.343, 6.936], [1.988, 0.904, 9.988], [12.891, 9.166, 3.903], [1.814, 7.791, 9.006], [12.61, 13.122, 11.517], [5.056, 8.229, 1.393], [12.65, 3.455, 10.628], [2.335, 11.061, 7.246], [8.308, 6.374, 0.027], [8.591, 8.024, 3.71], [12.309, 9.67, 8.683], [10.99, 12.053, 1.711], [5.806, 9.776, 6.249], [5.113, 11.753, 12.296], [0.739, 10.847, 0.779], [9.091, 7.648, 9.544], [12.74, 1.067, 7.469], [6.128, 1.818, 3.131], [8.17, 9.741, 12.948], [11.398, 11.126, 11.579], [4.956, 3.707, 11.878], [11.273, 8.218, 0.41], [2.688, 7.507, 5.318], [6.449, 13.025, 6.712], [5.458, 12.014, 1.062], [7.94, 4.876, 4.857], [9.249, 10.475, 6.538], [6.945, 10.51, 9.616], [8.762, 0.875, 0.785], [2.63, 0.786, 2.117], [4.707, 4.729, 0.425], [7.901, 10.207, 3.256], [1.808, 4.183, 8.055], [0.741, 3.092, 4.523], [3.173, 0.857, 6.046], [5.731, 4.829, 8.624], [1.392, 7.187, 1.669], [10.855, 6.548, 10.643]]}}, "structure_relaxed_by_dft": {"cubic_cell_side_angstrom": 13.544, "positions_angstrom": {"As": [[3.939, 4.917, 10.659], [8.577, 4.838, 1.299], [0.453, 12.45, 9.571], [3.284, 9.823, 9.254], [7.476, 11.811, 11.766], [6.843, 6.629, 4.281], [0.473, 8.538, 7.362], [10.961, 4.833, 9.017]], "Ge": [[11.878, 10.512, 0.281], [1.782, 8.645, 3.546], [3.729, 9.568, 5.76], [13.027, 12.664, 2.107], [6.696, 9.962, 1.215], [9.024, 2.111, 8.115], [0.28, 2.486, 8.802], [5.791, 6.577, 13.297], [1.601, 0.931, 4.057], [8.214, 12.095, 8.144], [6.33, 3.078, 4.99], [2.581, 3.114, 5.895], [10.513, 8.975, 8.151], [6.841, 1.755, 7.025], [12.726, 7.606, 2.227]], "Se": [[0.021, 12.751, 4.397], [0.059, 1.274, 1.223], [4.381, 4.426, 5.002], [10.841, 2.448, 6.524], [9.376, 0.157, 9.41], [5.07, 2.176, 8.577], [3.296, 10.495, 3.601], [4.976, 7.076, 11.105], [8.87, 3.832, 9.705], [8.209, 2.737, 0.104], [10.971, 4.659, 1.105], [1.936, 11.061, 10.851], [6.684, 7.31, 6.6], [11.718, 5.626, 3.1], [8.093, 0.459, 3.221], [10.862, 7.394, 6.383], [12.894, 6.398, 7.057], [1.66, 0.993, 10.015], [13.049, 9.142, 4.008], [2.094, 7.732, 8.955], [12.537, 13.083, 11.387], [5.109, 8.185, 1.354], [12.569, 3.652, 10.426], [2.607, 11.033, 7.28], [8.082, 6.137, 12.879], [8.75, 7.843, 3.349], [12.598, 9.517, 9.1], [10.844, 11.786, 2.035], [5.968, 9.531, 6.539], [5.141, 11.889, 12.323], [0.594, 11.079, 0.726], [9.212, 8.023, 9.92], [12.548, 1.089, 7.343], [6.157, 1.7, 3.03], [8.019, 9.665, 12.826], [11.082, 11.274, 11.691], [5.146, 3.453, 12.176], [11.315, 8.224, 0.423], [2.774, 7.435, 5.352], [6.715, 12.997, 6.504], [5.64, 12.107, 1.055], [8.111, 4.7, 5.026], [9.536, 10.67, 6.775], [6.996, 10.728, 9.66], [9.379, 1.1, 1.182], [2.292, 0.778, 1.769], [4.608, 4.666, 0.553], [7.849, 10.004, 3.298], [1.758, 4.129, 7.881], [0.805, 3.144, 4.328], [3.145, 0.819, 5.871], [5.379, 4.542, 8.775], [1.483, 7.319, 1.623], [10.944, 6.61, 10.651]]}}, "run_times": ["a learned potential's quench at 0.5 K/ps in LAMMPS, 4 melts to a run, 4 runs (400 atoms): 4,490 to 4,668 s each on 4 vCPUs (AMD EPYC, Intel Xeon).", "a learned potential's quench of 6 small cells in LAMMPS (78 atoms): 162 s on 4 vCPUs (AMD EPYC).", "r²SCAN-D3 relaxation, 6 runs (77 to 82 atoms): 243 to 736 s each on 16 vCPUs (Intel Xeon).", "r²SCAN-D3 single point, 6 runs (77 to 82 atoms): 13 to 27 s each on 16 vCPUs (Intel Xeon).", "HSE06 single point, 6 runs (77 to 82 atoms): 36 to 71 s each on 16 vCPUs (Intel Xeon)."]}